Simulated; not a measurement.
{"material": "C2/m Al₂O₃(100) on P2₁/m HfSe₃(001)", "family": "junctions of semiconductors and insulators", "design": {"substrate": "HfSe3", "film": "Al2O3 C2/m", "fit": 1}, "method": "One abrupt interface between two stoichiometric slabs in vacuum, at 0 K, with the film strained to the substrate. Indices are on the axes of each space group's standard setting. Each crystal was relaxed beforehand in r²SCAN+rVV10 in VASP. The learned potential PET-MAD ranked its faces and endings, and with D3 chose the arrangement, and but for magnetic metals and some other magnets set the film's thinning and inner displacements and each slab's far face, which DFT holds as they are. r²SCAN+rVV10 in our DFT code (PAW, 480 eV, dipole correction) relaxed up to 6 Å on each side of the interface, and the same atoms of each slab alone, for up to three pairs of endings. The values are those of the pair with the highest work of separation less the cost of its two cuts, which is the potential's less what the bare slabs gain in DFT. Band edges are those of the unstrained bulk crystals in HSE06, plus any spin–orbit shift from r²SCAN in VASP, lined up by the atoms' potentials in each slab's middle, and followed to the interface along any field there.", "check_against_measurements": {"summary": "The valence offsets were compared with published measurements on 103 pairs, whatever face was measured, and the conduction offsets on 40, many of them derived from measured gaps. They were 0.91 and 0.93 eV off (root mean square). Half of the valence offsets were within 0.38 eV, but 19 missed by over 1 eV, and the worst by 3.9 eV. Sorted afterwards, those with a face that is said to be made neutral by a partly filled plane, or with a warning of a field, did no better than predicting no change, and those with a gap of over 6 eV were about 1.2 eV off. The work and the dipole are unchecked. About a fifth of the library was added after this comparison: most of its magnets, ordered alloys and semimetals, every crystal of over 24 atoms, and those with Pr, Nd or a noble gas.", "properties": {"valence offset": {"bar": "missed, with a mean error in a change of 0.92 eV, against a bar of 0.35 and 1.76 for predicting no change", "least_change_taken_as_resolved": "0.95 eV"}, "conduction offset": {"bar": "missed, with a mean error in a change of 0.70 eV, against a bar of 0.35 and 1.42 for predicting no change", "least_change_taken_as_resolved": "0.95 eV"}}}, "known_limit": "Our DFT code often warns that a k-mesh, which is shifted off Γ, lacks the crystal's symmetry. For 107 bulk crystals with that warning, the HSE06 gaps were within 0.1 eV of VASP's. Its effect on the slabs is untested.", "warnings": ["Nothing tests how far the two crystals would react in time, or whether this interface could be grown. Other faces, endings or oxygen contents can give very different values."], "substrate": {"formula": "HfSe3", "space_group": "P2_1/m", "lattice_lengths_A": [5.377, 3.723, 9.495], "face": "(001)", "cells_in_the_ending": 1, "outer_planes_before_relaxing": "Se₂, Hf at 1.6 Å, Se at 2.6 Å", "on_the_relaxed_bare_face": "each element's outermost atom lies at a depth of 0.0 Å for Se and 1.6 Å for Hf", "hse06_gap_eV": 0.83, "r2scan_rvv10_gap_without_spin_orbit_coupling_eV": 0.45, "spin_orbit_coupling_included": true, "bare_ionisation_energy_eV": 5.65, "bare_electron_affinity_eV": 4.82}, "film": {"formula": "Al2O3", "space_group": "C2/m", "lattice_lengths_A": [11.754, 2.903, 5.61], "face": "(100)", "cells_in_the_ending": 1, "outer_planes_before_relaxing": "AlO₂, Al at 0.9 Å, O₂ at 2.0 Å", "on_the_relaxed_bare_face": "each element's outermost atom lies at a depth of 0.0 Å for O and 0.3 Å for Al", "note": "The lattice lengths are the unstrained crystal's, and the bare levels the strained film's.", "hse06_gap_eV": 6.64, "r2scan_rvv10_gap_without_spin_orbit_coupling_eV": 5.57, "spin_orbit_coupling_included": false, "bare_ionisation_energy_eV": 8.05, "bare_electron_affinity_eV": 1.41}, "fit": "4 cells of Al₂O₃(100) on 3 of HfSe₃(001), with [001] along [100], in 60.1 Å² and 232 atoms; the film is strained by −3.8% and −4.2% in the plane and +4.2% along its normal", "values": {"valence_offset_eV": -2.17, "conduction_offset_eV": 3.65, "work_of_separation_J_per_m2": 0.35, "shortest_distance_across_A": 3.24, "interface_dipole_eV": 0.24, "alignment": "straddling (type I), with the lower conduction edge in HfSe₃ and the higher valence edge in HfSe₃"}, "standard_errors": {}, "definitions": {"valence_offset_eV": "The film's valence edge less the substrate's.", "conduction_offset_eV": "The film's conduction edge less the substrate's.", "work_of_separation_J_per_m2": "The energy to part the interface into two relaxed slabs, with the film still strained.", "shortest_distance_across_A": "The shortest distance between an atom of the substrate and one of the film.", "interface_dipole_eV": "How far joining raises the film's levels against the substrate's, from where a common vacuum level puts them."}, "search": ["the learned potential PET-MAD, with D3's dispersion, relaxed 32 placings, and has a work of separation of 0.36 J/m² for this one", "HfSe₃ ends, before relaxing and in one cell of its face, in Se₂, Hf at 1.6 Å, Se at 2.6 Å", "Al₂O₃ ends, before relaxing and in one cell of its face, in AlO₂, Al at 0.9 Å, O₂ at 2.0 Å"], "other_endings": [], "bonding": "shortest distance across 3.24 Å (Al–Se, the film's atom first); contacts within 1.17 times their covalent radii and 0.7 Å of both atoms' shortest: none", "structure": {"cell_A": [[0.0, 5.377, 0.0], [-11.169, 0.0, 0.0], [0.0, 0.0, 64.0]], "symbols": "Se Se Hf Se Se Hf Se Se Se Se Hf Se Se Hf Se Se Se Se Hf Se Se Hf Se Se Se Se Hf Se Se Hf Se Se Se Se Hf Se Se Hf Se Se Se Se Hf Se Se Hf Se Se Se Se Hf Se Se Hf Se Se Se Se Hf Se Se Hf Se Se Se Se Hf Se Se Hf Se Se O O Al Al O O Al Al O O O O Al Al O O Al Al O O O O Al Al O O Al Al O O O O Al Al O O Al Al O O O O Al Al O O Al Al O O O O Al Al O O Al Al O O O O Al Al O O Al Al O O O O Al Al O O Al Al O O O O Al Al O O Al Al O O O O Al Al O O Al Al O O O O Al Al O O Al Al O O O O Al Al O O Al Al O O O O Al Al O O Al Al O O O O Al Al O O Al Al O O O O Al Al O O Al Al O O O O Al Al O O Al Al O O", "substrate_atoms": 72, "positions_from_the_learned_potential_A": [[-6.51, 5.16, 7.01], [-6.52, 2.14, 7.03], [-4.66, 0.96, 8.63], [-4.65, 3.65, 9.62], [-6.52, 0.96, 10.6], [-6.52, 3.65, 11.59], [-4.65, 2.45, 13.19], [-4.65, 4.82, 13.22], [-6.52, 1.01, 16.43], [-6.52, 3.38, 16.46], [-4.65, 2.18, 18.06], [-4.65, 4.88, 19.04], [-6.52, 2.18, 20.03], [-6.52, 4.88, 21.01], [-4.65, 3.68, 22.6], [-4.65, 0.67, 22.64], [-6.52, 2.24, 25.85], [-6.52, 4.61, 25.88], [-4.65, 3.42, 27.48], [-4.65, 0.72, 28.45], [-6.51, 3.41, 29.44], [-6.51, 0.72, 30.43], [-4.62, 4.94, 32.06], [-4.66, 1.91, 31.99], [-2.79, 5.16, 7.01], [-2.8, 2.14, 7.03], [-0.93, 0.96, 8.63], [-0.93, 3.65, 9.62], [-2.79, 0.96, 10.6], [-2.79, 3.65, 11.59], [-0.93, 2.45, 13.19], [-0.93, 4.82, 13.22], [-2.79, 1.01, 16.43], [-2.79, 3.38, 16.46], [-0.93, 2.18, 18.06], [-0.93, 4.88, 19.04], [-2.79, 2.18, 20.03], [-2.79, 4.88, 21.01], [-0.93, 3.68, 22.6], [-0.93, 0.67, 22.64], [-2.79, 2.24, 25.85], [-2.79, 4.61, 25.88], [-0.93, 3.42, 27.48], [-0.93, 0.72, 28.45], [-2.79, 3.42, 29.44], [-2.79, 0.73, 30.43], [-0.94, 4.95, 32.09], [-0.93, 1.92, 32.0], [-10.24, 5.16, 7.01], [-10.24, 2.14, 7.03], [-8.38, 0.96, 8.63], [-8.38, 3.65, 9.62], [-10.24, 0.96, 10.6], [-10.24, 3.65, 11.59], [-8.38, 2.45, 13.19], [-8.38, 4.82, 13.22], [-10.24, 1.01, 16.43], [-10.24, 3.38, 16.46], [-8.38, 2.18, 18.06], [-8.38, 4.88, 19.04], [-10.24, 2.18, 20.03], [-10.24, 4.88, 21.01], [-8.38, 3.68, 22.6], [-8.38, 0.67, 22.64], [-10.24, 2.24, 25.85], [-10.24, 4.61, 25.88], [-8.38, 3.42, 27.48], [-8.37, 0.73, 28.46], [-10.24, 3.41, 29.44], [-10.24, 0.73, 30.43], [-8.37, 4.92, 32.02], [-8.38, 1.9, 32.01], [-9.62, 4.61, 56.99], [-9.62, 2.21, 56.96], [-8.22, 3.42, 56.73], [-9.62, 0.72, 56.04], [-8.22, 0.7, 54.97], [-8.22, 3.44, 54.9], [-9.62, 3.41, 53.88], [-8.22, 0.78, 53.06], [-9.62, 1.94, 52.99], [-9.62, 4.85, 52.87], [-8.22, 0.61, 51.07], [-11.01, 3.5, 50.93], [-9.62, 4.66, 50.9], [-8.22, 2.03, 50.02], [-9.62, 2.01, 48.99], [-9.62, 4.8, 49.01], [-8.22, 4.77, 47.98], [-9.62, 2.14, 47.1], [-8.22, 3.3, 47.08], [-11.01, 0.82, 46.93], [-9.62, 1.97, 45.13], [-9.62, 4.87, 44.99], [-8.22, 0.65, 44.96], [-9.62, 3.4, 44.08], [-8.22, 3.37, 43.05], [-8.22, 0.79, 43.07], [-9.62, 0.76, 42.04], [-8.22, 3.5, 41.16], [-9.62, 4.67, 41.13], [-9.62, 2.18, 40.99], [-8.22, 3.32, 39.2], [-11.02, 0.84, 39.07], [-9.62, 2.01, 39.01], [-8.22, 4.76, 38.2], [-9.62, 4.72, 37.17], [-9.62, 2.09, 37.1], [-11.01, 2.07, 36.03], [-9.62, 4.75, 35.34], [-11.0, 0.58, 35.1], [-11.0, 3.54, 35.07], [-1.24, 4.61, 56.99], [-1.24, 2.21, 56.96], [-11.01, 3.42, 56.73], [-1.24, 0.72, 56.04], [-11.01, 0.7, 54.97], [-11.02, 3.44, 54.9], [-1.24, 3.41, 53.88], [-11.01, 0.78, 53.06], [-1.24, 1.94, 52.99], [-1.24, 4.85, 52.87], [-11.01, 0.61, 51.07], [-2.64, 3.5, 50.93], [-1.24, 4.66, 50.9], [-11.01, 2.03, 50.02], [-1.24, 2.01, 48.99], [-1.24, 4.8, 49.01], [-11.01, 4.77, 47.98], [-1.24, 2.14, 47.1], [-11.01, 3.3, 47.08], [-2.64, 0.82, 46.93], [-1.24, 1.97, 45.13], [-1.24, 4.87, 44.99], [-11.01, 0.65, 44.96], [-1.24, 3.4, 44.08], [-11.01, 3.37, 43.05], [-11.01, 0.79, 43.07], [-1.24, 0.76, 42.04], [-11.01, 3.5, 41.16], [-1.24, 4.67, 41.13], [-1.24, 2.18, 40.99], [-11.02, 3.32, 39.19], [-2.64, 0.84, 39.07], [-1.24, 2.01, 39.0], [-11.02, 4.75, 38.18], [-1.24, 4.73, 37.14], [-1.24, 2.09, 37.09], [-2.64, 2.07, 36.02], [-1.24, 4.75, 35.29], [-2.64, 0.59, 35.08], [-2.64, 3.54, 35.05], [-4.03, 4.61, 56.99], [-4.03, 2.21, 56.96], [-2.64, 3.42, 56.73], [-4.03, 0.72, 56.04], [-2.64, 0.7, 54.97], [-2.64, 3.44, 54.9], [-4.03, 3.41, 53.88], [-2.64, 0.78, 53.06], [-4.03, 1.94, 52.99], [-4.03, 4.85, 52.87], [-2.64, 0.61, 51.07], [-5.43, 3.5, 50.93], [-4.03, 4.66, 50.9], [-2.64, 2.03, 50.02], [-4.03, 2.01, 48.99], [-4.03, 4.8, 49.01], [-2.64, 4.77, 47.98], [-4.03, 2.14, 47.1], [-2.64, 3.3, 47.08], [-5.43, 0.82, 46.93], [-4.03, 1.97, 45.13], [-4.03, 4.87, 44.99], [-2.64, 0.65, 44.96], [-4.03, 3.4, 44.08], [-2.64, 3.37, 43.05], [-2.64, 0.79, 43.07], [-4.03, 0.76, 42.04], [-2.64, 3.5, 41.16], [-4.03, 4.67, 41.13], [-4.03, 2.18, 40.99], [-2.64, 3.32, 39.19], [-5.42, 0.85, 39.08], [-4.03, 2.01, 39.0], [-2.64, 4.75, 38.17], [-4.04, 4.72, 37.15], [-4.03, 2.09, 37.09], [-5.43, 2.07, 36.04], [-4.04, 4.75, 35.31], [-5.44, 0.58, 35.12], [-5.44, 3.54, 35.08], [-6.83, 4.61, 56.99], [-6.83, 2.21, 56.96], [-5.43, 3.42, 56.73], [-6.83, 0.72, 56.04], [-5.43, 0.7, 54.97], [-5.43, 3.44, 54.9], [-6.83, 3.41, 53.88], [-5.43, 0.78, 53.06], [-6.83, 1.94, 52.99], [-6.83, 4.85, 52.87], [-5.43, 0.61, 51.07], [-8.22, 3.5, 50.93], [-6.82, 4.66, 50.9], [-5.43, 2.03, 50.02], [-6.82, 2.01, 48.99], [-6.82, 4.8, 49.01], [-5.43, 4.77, 47.98], [-6.82, 2.14, 47.1], [-5.43, 3.3, 47.08], [-8.22, 0.82, 46.93], [-6.82, 1.97, 45.13], [-6.82, 4.87, 44.99], [-5.43, 0.65, 44.96], [-6.82, 3.4, 44.08], [-5.43, 3.37, 43.05], [-5.43, 0.79, 43.07], [-6.82, 0.76, 42.04], [-5.43, 3.5, 41.16], [-6.82, 4.67, 41.13], [-6.82, 2.18, 40.99], [-5.42, 3.32, 39.2], [-8.22, 0.85, 39.08], [-6.82, 2.01, 39.01], [-5.42, 4.76, 38.19], [-6.83, 4.72, 37.18], [-6.82, 2.09, 37.11], [-8.22, 2.07, 36.06], [-6.83, 4.75, 35.35], [-8.22, 0.58, 35.14], [-8.22, 3.54, 35.1]], "relaxed_positions_A": [[-6.51, 5.16, 7.01], [-6.52, 2.14, 7.03], [-4.66, 0.96, 8.63], [-4.65, 3.65, 9.62], [-6.52, 0.96, 10.6], [-6.52, 3.65, 11.59], [-4.65, 2.45, 13.19], [-4.65, 4.82, 13.22], [-6.52, 1.01, 16.43], [-6.52, 3.38, 16.46], [-4.65, 2.18, 18.06], [-4.65, 4.88, 19.04], [-6.52, 2.18, 20.03], [-6.52, 4.88, 21.01], [-4.65, 3.68, 22.6], [-4.65, 0.67, 22.64], [-6.52, 2.24, 25.85], [-6.52, 4.61, 25.88], [-4.65, 3.42, 27.48], [-4.66, 0.73, 28.45], [-6.51, 3.42, 29.44], [-6.51, 0.73, 30.42], [-4.63, 4.94, 32.06], [-4.65, 1.92, 32.01], [-2.79, 5.16, 7.01], [-2.8, 2.14, 7.03], [-0.93, 0.96, 8.63], [-0.93, 3.65, 9.62], [-2.79, 0.96, 10.6], [-2.79, 3.65, 11.59], [-0.93, 2.45, 13.19], [-0.93, 4.82, 13.22], [-2.79, 1.01, 16.43], [-2.79, 3.38, 16.46], [-0.93, 2.18, 18.06], [-0.93, 4.88, 19.04], [-2.79, 2.18, 20.03], [-2.79, 4.88, 21.01], [-0.93, 3.68, 22.6], [-0.93, 0.67, 22.64], [-2.79, 2.24, 25.85], [-2.79, 4.61, 25.88], [-0.93, 3.42, 27.48], [-0.93, 0.73, 28.45], [-2.79, 3.42, 29.44], [-2.79, 0.74, 30.42], [-0.94, 4.95, 32.08], [-0.93, 1.93, 32.0], [-10.24, 5.16, 7.01], [-10.24, 2.14, 7.03], [-8.38, 0.96, 8.63], [-8.38, 3.65, 9.62], [-10.24, 0.96, 10.6], [-10.24, 3.65, 11.59], [-8.38, 2.45, 13.19], [-8.38, 4.82, 13.22], [-10.24, 1.01, 16.43], [-10.24, 3.38, 16.46], [-8.38, 2.18, 18.06], [-8.38, 4.88, 19.04], [-10.24, 2.18, 20.03], [-10.24, 4.88, 21.01], [-8.38, 3.68, 22.6], [-8.38, 0.67, 22.64], [-10.24, 2.24, 25.85], [-10.24, 4.61, 25.88], [-8.38, 3.42, 27.48], [-8.38, 0.73, 28.45], [-10.24, 3.42, 29.44], [-10.24, 0.73, 30.42], [-8.38, 4.92, 32.03], [-8.38, 1.9, 32.02], [-9.62, 4.61, 57.01], [-9.62, 2.21, 56.98], [-8.22, 3.41, 56.75], [-9.62, 0.71, 56.06], [-8.22, 0.7, 54.99], [-8.22, 3.44, 54.91], [-9.62, 3.41, 53.9], [-8.22, 0.78, 53.08], [-9.62, 1.94, 53.01], [-9.62, 4.84, 52.89], [-8.22, 0.6, 51.09], [-11.01, 3.5, 50.95], [-9.62, 4.66, 50.92], [-8.22, 2.03, 50.04], [-9.62, 2.0, 49.01], [-9.62, 4.79, 49.03], [-8.22, 4.77, 48.0], [-9.62, 2.13, 47.12], [-8.22, 3.3, 47.09], [-11.01, 0.82, 46.95], [-9.62, 1.97, 45.15], [-9.62, 4.86, 45.01], [-8.22, 0.65, 44.98], [-9.62, 3.4, 44.1], [-8.22, 3.37, 43.07], [-8.22, 0.78, 43.09], [-9.62, 0.75, 42.06], [-8.22, 3.5, 41.18], [-9.62, 4.66, 41.15], [-9.62, 2.18, 41.01], [-8.22, 3.32, 39.21], [-11.02, 0.84, 39.07], [-9.62, 2.0, 39.02], [-8.22, 4.75, 38.2], [-9.62, 4.72, 37.18], [-9.62, 2.09, 37.11], [-11.01, 2.07, 36.04], [-9.61, 4.75, 35.34], [-11.0, 0.58, 35.11], [-11.0, 3.54, 35.08], [-1.24, 4.61, 57.01], [-1.24, 2.21, 56.98], [-11.02, 3.41, 56.75], [-1.24, 0.71, 56.06], [-11.02, 0.7, 54.99], [-11.02, 3.44, 54.91], [-1.24, 3.41, 53.9], [-11.02, 0.78, 53.08], [-1.24, 1.94, 53.01], [-1.24, 4.84, 52.89], [-11.01, 0.6, 51.09], [-2.64, 3.5, 50.95], [-1.24, 4.66, 50.92], [-11.01, 2.03, 50.04], [-1.24, 2.0, 49.01], [-1.24, 4.79, 49.03], [-11.01, 4.77, 48.0], [-1.24, 2.13, 47.12], [-11.01, 3.3, 47.09], [-2.64, 0.82, 46.95], [-1.24, 1.97, 45.15], [-1.24, 4.86, 45.01], [-11.01, 0.65, 44.98], [-1.24, 3.4, 44.1], [-11.01, 3.37, 43.07], [-11.01, 0.78, 43.09], [-1.24, 0.75, 42.06], [-11.01, 3.5, 41.18], [-1.24, 4.66, 41.15], [-1.24, 2.18, 41.01], [-11.02, 3.32, 39.2], [-2.64, 0.84, 39.07], [-1.24, 2.0, 39.01], [-11.02, 4.75, 38.18], [-1.24, 4.73, 37.15], [-1.24, 2.09, 37.09], [-2.64, 2.07, 36.02], [-1.24, 4.75, 35.3], [-2.64, 0.58, 35.09], [-2.64, 3.54, 35.07], [-4.04, 4.61, 57.01], [-4.04, 2.21, 56.98], [-2.64, 3.41, 56.75], [-4.03, 0.71, 56.06], [-2.64, 0.7, 54.99], [-2.64, 3.44, 54.91], [-4.04, 3.41, 53.9], [-2.64, 0.78, 53.08], [-4.03, 1.94, 53.01], [-4.03, 4.84, 52.89], [-2.64, 0.6, 51.09], [-5.43, 3.5, 50.95], [-4.03, 4.66, 50.92], [-2.64, 2.03, 50.04], [-4.03, 2.0, 49.01], [-4.03, 4.79, 49.03], [-2.64, 4.77, 48.0], [-4.03, 2.13, 47.12], [-2.64, 3.3, 47.09], [-5.43, 0.82, 46.95], [-4.03, 1.97, 45.15], [-4.03, 4.86, 45.01], [-2.64, 0.65, 44.98], [-4.03, 3.4, 44.1], [-2.64, 3.37, 43.07], [-2.64, 0.78, 43.09], [-4.03, 0.75, 42.06], [-2.64, 3.5, 41.18], [-4.03, 4.66, 41.15], [-4.03, 2.18, 41.01], [-2.64, 3.32, 39.2], [-5.43, 0.84, 39.08], [-4.03, 2.0, 39.01], [-2.64, 4.75, 38.17], [-4.03, 4.73, 37.15], [-4.03, 2.09, 37.09], [-5.43, 2.07, 36.05], [-4.04, 4.75, 35.31], [-5.44, 0.58, 35.12], [-5.44, 3.54, 35.09], [-6.83, 4.61, 57.01], [-6.83, 2.21, 56.98], [-5.43, 3.41, 56.75], [-6.83, 0.71, 56.06], [-5.43, 0.7, 54.99], [-5.43, 3.44, 54.91], [-6.83, 3.41, 53.9], [-5.43, 0.78, 53.08], [-6.83, 1.94, 53.01], [-6.83, 4.84, 52.89], [-5.43, 0.6, 51.09], [-8.22, 3.5, 50.95], [-6.83, 4.66, 50.92], [-5.43, 2.03, 50.04], [-6.83, 2.0, 49.01], [-6.83, 4.79, 49.03], [-5.43, 4.77, 48.0], [-6.83, 2.13, 47.12], [-5.43, 3.3, 47.09], [-8.22, 0.82, 46.95], [-6.83, 1.97, 45.15], [-6.83, 4.86, 45.01], [-5.43, 0.65, 44.98], [-6.83, 3.4, 44.1], [-5.43, 3.37, 43.07], [-5.43, 0.78, 43.09], [-6.83, 0.75, 42.06], [-5.43, 3.5, 41.18], [-6.83, 4.66, 41.15], [-6.83, 2.18, 41.01], [-5.43, 3.32, 39.2], [-8.22, 0.85, 39.08], [-6.82, 2.0, 39.02], [-5.42, 4.75, 38.19], [-6.83, 4.72, 37.18], [-6.82, 2.09, 37.11], [-8.22, 2.07, 36.06], [-6.83, 4.75, 35.35], [-8.22, 0.58, 35.14], [-8.22, 3.54, 35.11]], "largest_force_eV_per_A": 0.034}, "run_times": ["structure search with the learned potential PET-MAD and D3 (232 atoms): 455 s on 16 vCPUs (Intel Xeon).", "r²SCAN+rVV10 potentials and edges of a bulk crystal in our DFT code, 2 runs (8 to 10 atoms): 5 to 6 s each on 16 vCPUs (AMD EPYC, Intel Xeon).", "HSE06 band edges of a bulk crystal in our DFT code, 2 runs (8 to 10 atoms): 15 to 27 s each on 16 vCPUs (AMD EPYC, Intel Xeon).", "r²SCAN+rVV10 relaxation of a slab in our DFT code, 3 runs (72 to 232 atoms): 91 to 703 s each on 16 vCPUs (AMD EPYC).", "r²SCAN+rVV10 single point of a slab in our DFT code, 3 runs (72 to 232 atoms): 35 to 488 s each on 16 vCPUs (AMD EPYC)."]}